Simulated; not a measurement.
{"formula": "PoSeS", "space_group": "P2_1/m", "property": "band gap", "method": {"name": "HSE06, without phonons or spin–orbit coupling, but for the values that name the coupling", "program": "dft", "known_error": "We have no test against measurement on compounds of Po or At, and in our tests on 56 of Tl, Pb or Bi, HSE06 without spin–orbit coupling missed the measured gap by 0.5 eV on average, and was usually too wide."}, "notes": ["HSE06's band edges were sought on its k-mesh, at points where the ground state's bands lie at or near their edges, and where its own levels pointed to a narrower gap. So a place that symmetry doesn't fix is usually taken from those bands, and is only rough.", "The change that spin–orbit coupling makes to the gap is from HSE06 made self-consistent with it.", "The gap with the coupling is the one to compare with measurement.", "In our tests on 16 gaps under 4 eV, HSE06 with the coupling was 0.2 eV narrower than measured on average, and it can be 1 eV narrower in an ionic crystal.", "Coordinates of k are in the reciprocal axes of the conventional cell.", "The remaining notes are on the crystal's structure and ground state.", "Nearly all the compounds of Po from which the hull is built are copies of like elements' compounds, so a missing competing phase is likelier than usual.", "The ground state's two gaps alone don't show whether spin–orbit coupling has inverted the bands."], "caution": "Some of these results are doubtful; see the notes after them.", "structure": {"cell": {"a": 6.065, "b": 3.987, "c": 6.907, "beta": 89.75}, "sites": [["Po", "2e", -0.0002, 0.25, 0.2445], ["Se", "2e", 0.7206, 0.25, 0.5892], ["S", "2e", 0.2566, 0.25, 0.9205]], "relaxed_in": "r²SCAN+rVV10", "starting_structure": "a guess, made by putting other elements into another crystal's structure, with its cell estimated from like compounds, by learned potentials and a fit to DFT's volumes"}, "values": {"band_gap_eV": 0.95, "gap_type": "indirect", "valence_top_at": "near k = (0.5, 0.33, 0)", "conduction_bottom_at": "zone-boundary point k = (0.5, 0, 0)", "least_direct_gap_eV": 1.07, "least_direct_gap_at": "zone-boundary point k = (0.5, 0, 0)", "band_gap_with_spin_orbit_eV": 0.28, "least_direct_gap_with_spin_orbit_eV": 0.37}, "ground_state": {"method": "r²SCAN+rVV10", "program": "dft", "energy_above_hull_meV_per_atom": 0, "band_gap_eV": 0.68, "band_gap_with_spin_orbit_eV": 0.12, "magnetic_order": "none"}, "notes_on_the_results": {"notes": ["In so narrow a gap the coupling may have inverted the bands, which this calculation doesn't check."]}, "run_times": {"this_property": ["HSE06 single point with band energies, 2 runs (6 atoms): 13 s (96 k-points, bands at 6 k-points) and 14 s (64 k-points, bands at 3 k-points) on 16 vCPUs (AMD EPYC).", "HSE06+SOC single point with band energies, 3 runs (6 atoms, 64 k-points): from 11 min (bands at 2 k-points) to 15 min (bands at 5 k-points) on 16 vCPUs (Intel Xeon), summing to 39 min.", "Together these used 11 vCPU-hours."]}}